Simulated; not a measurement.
{"series": "Adsorption of the compounds MF3 on TiN(111), with a full layer of O in the places of the next N", "what_changes": "the central atom M", "about": "These values are gathered from the members' own records, and the series may have further members that aren't given here. A pair of members is compared in the methods that have both. The methods disagree on it if two put it in opposite orders, each by more than any stated margin, and it's otherwise too close to tell if one is within that margin. Signs are counted likewise. A percentage is null where the mean size is within the margin. Agreement between methods doesn't show that they're right.", "quantities": [{"quantity": "adsorption energy, in eV", "methods_and_checks": ["Plane-wave PAW DFT, with one adsorbate in a periodic slab's cell. A learned potential proposed the poses, r²SCAN+rVV10 relaxed the best, and the other functionals took its lowest structure, which they relaxed again on metals and left as it was elsewhere, so another form may be lower in them. Each value is for the lowest structure found in which the adsorbate stays whole, counted from the clean slab and the free adsorbate, and is negative for binding. A member that reacted in every start, or in effect in its lowest structure, is missing. Reactions weren't searched for and no barrier was calculated, so a member with no remark on a lower product may be only metastable too. Members can also differ in their cell, as each one's coverage shows, and unlike surfaces in their slab's thickness and in how fully they're ended."], "members": [{"member": "BF3", "note": "1.1 per nm²; no bond to the surface; its class is unchecked against measurements", "r²SCAN+rVV10": -0.36, "rev-vdW-DF2": -0.25, "vdW-DF2": -0.28}, {"member": "NF3", "note": "1.1 per nm²; no bond to the surface; the search also met a lower product of a reaction, at -3.12 eV in r²SCAN+rVV10; its class is unchecked against measurements", "r²SCAN+rVV10": -0.21, "rev-vdW-DF2": -0.16, "vdW-DF2": -0.19}, {"member": "ClF3", "note": "1.1 per nm²; no bond to the surface; the search also met a lower product of a reaction, at -6.96 eV in r²SCAN+rVV10; its class is unchecked against measurements", "r²SCAN+rVV10": -0.37, "rev-vdW-DF2": -0.32, "vdW-DF2": -0.43}], "agreement": {"margin": 0.05, "all methods": {"on_each_member's_sign": {"agree": 3, "disagree": 0}, "on_each_pair's_order": {"agree": 2, "disagree": 0, "too_close_to_tell": 1}}, "rev-vdW-DF2 against r²SCAN+rVV10": {"on_each_member's_sign": {"agree": 3, "disagree": 0}, "on_each_pair's_order": {"agree": 2, "disagree": 0, "too_close_to_tell": 1}, "mean_difference": 0.07, "mean_absolute_difference_as_percent_of_the_mean_size": 22.3, "mean_absolute_difference_in_changes_between_members_as_percent_of_their_mean_size": 37.5}, "vdW-DF2 against r²SCAN+rVV10": {"on_each_member's_sign": {"agree": 3, "disagree": 0}, "on_each_pair's_order": {"agree": 2, "disagree": 0, "too_close_to_tell": 1}, "mean_difference": 0.0133, "mean_absolute_difference_as_percent_of_the_mean_size": 17.0, "mean_absolute_difference_in_changes_between_members_as_percent_of_their_mean_size": 87.5}}}]}